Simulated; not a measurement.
{"property": "segregation of a dopant, solute or vacancy to a planar fault", "host": "IrAl", "host_structure": "B2", "fault": "antiphase boundary on (1 1 0), with a shift of 1/2[1 -1 1]", "guest": "Cr on a site of Ir", "series": ["Guests on sites of Ir at the antiphase boundary on (1 1 0), with a shift of 1/2[1 -1 1] in B2 IrAl"], "definition": "A segregation energy is that of the cell with the guest at a site, less that with it at the reference, 11.7 Å from the fault's middle. A negative one means that the fault binds the guest. As the clean fault relaxed, its two sides moved 0.7 Å sideways from the ideal structure's.", "method": "r²SCAN, with plane waves and PAW, in a fixed periodic cell of 132 sites, in which the faults lie 23 Å apart and the guest 8.5 Å from its images. The learned potential PET-MAD, which knows no charge, relaxed 15 starts, with the guest or its neighbours pushed off each site. r²SCAN relaxed every atom, from each ideal site, keeping each start's symmetry. The plane waves faded out smoothly about a cutoff of 570 eV, with Gaussian smearing of 0.2 eV, and energies are taken to zero width. It was relaxed on 3×3×1 k-points, and its energy is on 9×8×2. The DFT code's search for lower electronic states ran on each final structure, on the coarser mesh, and included magnetic ones. PBEsol and RPBE repeated the main sites as single points on r²SCAN's structures, at 390 and 390 eV. The structures were scaled by 0.999 for PBEsol and 1.013 for RPBE, which brings the pure host to that functional's own volume. There is no spin–orbit coupling, and no vibration or temperature. Neighbours are listed out to 3.16 Å, or to 1.22 times the nearest one's distance if that is more.", "known_errors": "These segregation energies haven't been checked against measurements. Wider or longer cells, or denser k-meshes, moved the energies of ten substitutional solutes in nonmagnetic elemental metals by 0.005 eV (5%) on average, and at most by 0.02. Larger cells weren't tried in compounds. A search with three times the starts and no symmetry changed one of 13 cases drawn at random, none of them an interstitial, by over 0.01 eV. That was Ni in TiN, by 0.06, which can leave its site in several directions. A metal's expansion is an estimate, corrected by the finer mesh's stress and a guessed stiffness, and can differ by 0.05 Å from its relaxed structure's.", "segregation_energy_on_the_site_nearest_the_fault's_middle_eV": {"r2SCAN": -0.295, "PBEsol": -0.113, "RPBE": -0.178}, "agreement": "The methods agree on the sign. They span 0.182, or 93% of their mean size.", "sites": [{"height_ang": 1.15, "segregation_energy_eV": {"r2SCAN": -0.295, "PBEsol": -0.113, "RPBE": -0.178}, "r2SCAN": {"without_the_guest": {"neighbours_ang": "2 Al at 2.535, 1 Al at 2.554, 2 Al at 2.563, 2 Al at 2.625, 1 Ir at 2.917, 4 Ir at 2.994, 1 Ir at 3.076", "bader_charge_e": -2.39}, "neighbours_ang": "3 Al at 2.645, 2 Al at 2.659, 2 Al at 2.694, 2 Ir at 2.859, 2 Ir at 2.925, 1 Ir at 2.960, 1 Ir at 3.020", "move_off_the_site_ang": 0.11, "bader_charge_e": 0.38, "moment_muB": 3.35, "segregation_on_the_coarser_mesh_eV": -0.344}}, {"height_ang": 3.26, "segregation_energy_eV": {"r2SCAN": -0.039, "PBEsol": 0.038, "RPBE": -0.014}, "r2SCAN": {"without_the_guest": {"neighbours_ang": "2 Al at 2.547, 2 Al at 2.590, 2 Al at 2.597, 2 Al at 2.670, 1 Ir at 2.917, 1 Ir at 2.967, 3 Ir at 2.994, 1 Ir at 3.076", "bader_charge_e": -2.28}, "neighbours_ang": "2 Al at 2.616, 2 Al at 2.626, 2 Al at 2.641, 2 Al at 2.681, 1 Ir at 2.807, 2 Ir at 2.954, 2 Ir at 2.975, 1 Ir at 3.008", "move_off_the_site_ang": 0.05, "bader_charge_e": 0.38, "moment_muB": 2.94, "segregation_on_the_coarser_mesh_eV": -0.054}}, {"height_ang": 5.36, "segregation_energy_eV": {"r2SCAN": -0.015}, "r2SCAN": {"without_the_guest": {"neighbours_ang": "2 Al at 2.567, 4 Al at 2.593, 2 Al at 2.641, 1 Ir at 2.967, 1 Ir at 2.980, 4 Ir at 2.994", "bader_charge_e": -2.27}, "neighbours_ang": "4 Al at 2.622, 2 Al at 2.630, 2 Al at 2.659, 1 Ir at 2.900, 1 Ir at 2.937, 2 Ir at 2.955, 1 Ir at 2.967, 1 Ir at 2.975", "move_off_the_site_ang": 0.03, "bader_charge_e": 0.35, "moment_muB": 2.89, "segregation_on_the_coarser_mesh_eV": -0.02}}, {"height_ang": 9.58, "segregation_energy_eV": {"r2SCAN": 0.0}, "r2SCAN": {"without_the_guest": {"neighbours_ang": "4 Al at 2.590, 2 Al at 2.593, 2 Al at 2.604, 2 Ir at 2.986, 4 Ir at 2.993", "bader_charge_e": -2.31}, "neighbours_ang": "6 Al at 2.624, 2 Al at 2.633, 1 Ir at 2.943, 1 Ir at 2.949, 4 Ir at 2.956", "move_off_the_site_ang": 0.01, "bader_charge_e": 0.32, "moment_muB": 2.89, "segregation_on_the_coarser_mesh_eV": -0.002}}, {"height_ang": 11.69, "role": "the reference", "stands_at_eV": 0.0, "r2SCAN": {"without_the_guest": {"neighbours_ang": "8 Al at 2.594, 2 Ir at 2.987, 4 Ir at 2.993", "bader_charge_e": -2.31}, "neighbours_ang": "8 Al at 2.626, 4 Ir at 2.953, 2 Ir at 2.957", "move_off_the_site_ang": 0.0, "bader_charge_e": 0.32, "moment_muB": 2.89}}], "relaxation_volume_at_the_reference_from_the_cell's_pressure_r2SCAN_ang3": 1.1, "clean_fault_r2SCAN": {"energy_mJ_per_m2": 576, "expansion_along_the_normal_ang": 0.19, "volume_for_each_site_ang3": 13.52}, "perfect_crystal_r2SCAN": {"space_group": "Pm-3m (221)", "unstrained_cell_to_which_the_indices_refer": {"a_ang": 2.994, "b_ang": 2.994, "c_ang": 2.994, "alpha": 90.0, "beta": 90.0, "gamma": 90.0}, "bulk_modulus_at_fixed_shape_and_sites_GPa": 250}, "structures_r2SCAN": {"about": "The atoms are those nearest the guest, in Å from it, with z along the fault's normal.", "cell_ang": [[0.0, 8.467, 0.0], [-8.981, 0.0, 0.0], [-1.497, 0.723, 23.471]], "at_a_height_of_1.15_ang": ["Cr 0.000 0.000 0.000", "Al -0.004 1.227 -2.343", "Al 1.515 -0.044 2.167", "Al -1.518 -0.044 2.166", "Al 1.559 -2.153 0.000", "Al -1.561 -2.152 0.001", "Al 1.552 2.202 0.014", "Al -1.555 2.202 0.013", "Ir 1.493 -0.928 -2.255", "Ir -1.498 -0.926 -2.254", "Ir 2.921 0.069 0.100", "Ir -2.924 0.070 0.100", "Ir -0.001 2.035 2.149", "Ir -0.001 -2.116 2.154", "Al -0.004 -3.014 -2.197", "Al 2.984 1.199 -2.200", "Al -2.991 1.200 -2.200", "Ir 0.000 -4.172 0.085", "Ir 2.998 2.075 2.211", "Ir -3.001 2.075 2.211", "Ir 1.487 3.283 -2.301", "Ir -1.498 3.285 -2.301", "Ir -0.002 -0.059 4.302", "Ir 3.000 -2.158 2.211", "Ir -3.003 -2.158 2.212", "Al -0.003 -0.846 -4.333"], "at_the_reference": ["Cr 0.000 0.000 0.000", "Al -1.516 2.142 0.000", "Al -1.516 -2.142 0.000", "Al 1.516 2.142 0.000", "Al 1.516 -2.142 0.000", "Al -1.516 -0.003 2.147", "Al -1.515 0.003 -2.147", "Al 1.515 -0.003 2.147", "Al 1.516 0.003 -2.147", "Ir 0.000 -2.089 -2.085", "Ir 0.000 2.089 2.085", "Ir 0.000 2.093 -2.085", "Ir 0.000 -2.093 2.085", "Ir 2.957 0.000 0.000", "Ir -2.957 0.000 0.000", "Ir 0.001 0.007 -4.227", "Ir -0.001 -0.007 4.227", "Ir 0.000 -4.234 0.000", "Ir -2.999 2.118 2.116", "Ir 2.999 -2.118 -2.116", "Ir 2.999 2.118 2.116", "Ir -2.999 -2.118 -2.116", "Ir -2.999 2.124 -2.117", "Ir 2.999 -2.124 2.117", "Ir -3.000 -2.124 2.117", "Ir 3.000 2.124 -2.117"]}, "run_times": ["r²SCAN relaxation of the perfect crystal, in the DFT code (2 atoms): 17 s on 8 vCPUs (AMD EPYC).", "a search of a boundary's structures on the learned potential PET-MAD (22 atoms): 32 s on 16 vCPUs (AMD EPYC).", "r²SCAN relaxation of a fault, with single points of it and of the perfect crystal, in the DFT code (22 atoms): 722 s on 16 vCPUs (AMD EPYC).", "a search of a guest's sites and forms on the learned potential PET-MAD (132 atoms): 35 s on 16 vCPUs (AMD EPYC).", "r²SCAN runs of the wide cell without a guest, in the DFT code, 2 runs (132 atoms): 464 to 1,190 s each on 16 vCPUs (Intel Xeon, Intel Xeon 6975P-C).", "r²SCAN relaxation and single point of a guest at one site, in the DFT code, 5 runs (132 atoms): 68 to 85 s each on one H100.", "PBEsol search for the perfect crystal's volume, in the DFT code (2 atoms): 5 s on 8 vCPUs (AMD EPYC).", "PBEsol single points on r²SCAN's structures, in the DFT code (132 atoms): 1,049 s on 16 vCPUs (Intel Xeon 6975P-C).", "PBEsol single points on r²SCAN's structures, in the DFT code, 2 runs (132 atoms): 35 to 37 s each on one H100.", "RPBE search for the perfect crystal's volume, in the DFT code (2 atoms): 6 s on 8 vCPUs (AMD EPYC).", "RPBE single points on r²SCAN's structures, in the DFT code (132 atoms): 1,170 s on 16 vCPUs (Intel Xeon 6975P-C).", "RPBE single points on r²SCAN's structures, in the DFT code, 2 runs (132 atoms): 36 to 37 s each on one H100."]}